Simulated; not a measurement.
{"formula": "Ca5Al2As6", "space_group": "Pbam", "property": "effective masses", "method": {"name": "r²SCAN without spin–orbit coupling or phonons, as the bare bands' conductivity masses, averaged over each edge's carriers at 300 K", "program": "The DFT code and BoltzTraP2 26.3.1", "known_error": "In our tests against HSE06 with spin–orbit coupling, r²SCAN's mean masses were 8% off for the electrons of 12 semiconductors and 13% off for the holes of nine, which were mostly too light."}, "notes": ["A carrier's mass is the harmonic mean over directions.", "The distance to the next band is the least at one k-point, among the states within 0.1 eV of the edge.", "Spin–orbit coupling splits a degenerate valence top, and can make the holes' density-of-states mass lighter.", "Coordinates of k are in the reciprocal axes of the conventional cell."], "values": {"electron_mass_mₑ": 0.42, "electron_masses_by_direction_mₑ": {"along b": 0.28, "along c": 0.34, "along a": 1.7}, "electron_density_of_states_mass_mₑ": 0.76, "effective_density_of_conduction_states_at_300_K_per_cm3": 1.7e+19, "conduction_bottom_at": "near k = (0, 0.46, 0)", "distance_to_the_next_conduction_band_eV": 0.0, "hole_mass_mₑ": 0.56, "hole_masses_by_direction_mₑ": {"along c": 0.21, "along b": 1.6, "along a": 35}, "hole_density_of_states_mass_mₑ": 2.4, "effective_density_of_valence_states_at_300_K_per_cm3": 9.1e+19, "valence_top_at": "near k = (0, 0.46, 0)", "distance_to_the_next_valence_band_eV": 0.0}, "structure": {"cell": {"a": 11.37, "b": 13.168, "c": 4.154}, "sites": [["Ca", "2a", 0, 0, 0], ["Ca", "4g", 0.0903, 0.2512, 0], ["Ca", "4g", 0.1763, 0.511, 0], ["Al", "4h", 0.1703, 0.7119, 0.5], ["As", "4g", 0.16, 0.8167, 0], ["As", "4h", 0.0178, 0.4062, 0.5], ["As", "4h", 0.1583, 0.0987, 0.5]], "relaxed_in": "r²SCAN", "starting_structure": "a guess, made by putting other elements into another crystal's structure, and relaxing or resizing it with learned potentials"}, "ground_state": {"method": "r²SCAN", "program": "dft", "energy_above_hull_meV_per_atom": 2, "magnetic_order": "none"}, "notes_on_the_results": {"notes": ["Two bands meet at the valence top, to within 5 meV.", "The remaining notes are on the crystal's structure and ground state.", "At its size, the gap in r²SCAN is typically 20 to 40% too narrow, by our tests, and can be under half the real one."]}, "run_times": {"this_property": ["r²SCAN single point with band energies, 6 runs (26 atoms, 40 k-points): from 18 s (bands at 27 k-points) to 2.1 min (bands at 320 k-points) on 16 vCPUs, summing to 7.7 min.", "r²SCAN single point with band energies (26 atoms, 40 k-points, bands at 2 k-points): 59 s on 4 vCPUs (Intel Xeon).", "BoltzTraP2, band interpolation and Boltzmann transport (26 atoms, 6 bands, 510 irreducible k-points): 6 s on 4 vCPUs (AMD EPYC).", "Together these used 2.1 vCPU-hours."]}}